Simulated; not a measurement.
{"material": "P6₃/mcm Ti₅Si₃(10-10) on Ia-3 Y₂O₃(110)", "family": "metals on semiconductors and insulators", "design": {"substrate": "Y2O3", "film": "Ti5Si3", "fit": 1}, "method": "One abrupt interface between two stoichiometric slabs in vacuum, at 0 K, with the film strained to the substrate. Indices are on the axes of each space group's standard setting. Each crystal was relaxed beforehand in r²SCAN+rVV10 in VASP. The learned potential PET-MAD ranked its faces and endings, and with D3 chose the arrangement, and but for magnetic metals and some other magnets set the film's thinning and inner displacements and each slab's far face, which DFT holds as they are. r²SCAN+rVV10 in our DFT code (PAW, 480 eV, dipole correction) relaxed up to 6 Å on each side of the interface, and the same atoms of each slab alone, for up to three pairs of endings. The values are those of the pair with the highest work of separation less the cost of its two cuts, which is the potential's less what the bare slabs gain in DFT. Band edges are those of the unstrained bulk crystals in HSE06, plus any spin–orbit shift from r²SCAN in VASP, lined up by the atoms' potentials in each slab's middle, and followed to the interface along any field there.", "check_against_measurements": {"summary": "The barriers were compared with published measurements on 249 pairs, whatever face was measured and with a pair's two barriers related by its measured gap, and were 0.45 eV off for electrons and 0.53 for holes (root mean square), with the largest misses on wide gaps. Their differences between two substrates under one metal beat predicting none, though for electrons only narrowly without the gaps of over 5 eV, but those between two metals on one substrate didn't: they were 0.44 eV off against 0.38, though 70% of those measured at 0.2 eV or more had the right sign. The works were compared with those of 62 pairs, mostly from liquid drops on ceramics or glass and then raised by 28% (the median by which the solid metals' calculated surface energies exceed their liquids' measured surface tensions), and were 0.76 J/m² too high on average, most of all on nitrides, SiC and diamond, and their differences were worse than predicting none (1.04 against 0.54 J/m²). The dipole is unchecked. Where two metals' barriers were calculated to differ by 0.65 eV or more, the measured difference was typically a third of that, so a ranking of metals is the calculation's, and may not hold in real contacts. The 25 electron barriers that were calculated at 0.6 eV or less, with 1.5 eV or more for holes, were 0.5 eV too low on average. About a fifth of the library was added after this comparison: most of its magnets, ordered alloys and semimetals, every crystal of over 24 atoms, and those with Pr, Nd or a noble gas. Eleven electron barriers with those metals, seven of them Cr's, were then 0.77 eV off, or 0.43 without Cr on BN, which was 2.2 eV too low. Three more were stopped unfinished.", "properties": {"electron barrier": {"bar": "missed, with an error in a change of substrate of 0.63 eV, against a bar of 0.40 and 1.31 for predicting no change", "least_change_taken_as_resolved": "0.65 eV"}, "hole barrier": {"bar": "missed, with an error in a change of substrate of 0.80 eV, against a bar of 0.40 and 1.71 for predicting no change", "least_change_taken_as_resolved": "0.8 eV"}}, "failed": {"a barrier's change between two metals on one substrate": "an error of 0.44 eV, against a bar of 0.40 and 0.38 for predicting no change", "work of separation": "an error in a change of 1.04 J/m², against a bar of 0.45 and 0.54 for predicting no change"}}, "known_limit": "Against measurements of liquid metals on crystals with a gap, this method's works of separation did worse than predicting no change. They are those of ideal, clean faces, and can be many times the measured ones, above all on diamond, SiC and nitrides.", "warnings": ["Only those faces of Y₂O₃ that have small cells were tried, so it may have one of lower energy.", "Nothing tests how far the two crystals would react in time, or whether this interface could be grown. Other faces, endings or oxygen contents can give very different values."], "substrate": {"formula": "Y2O3", "space_group": "Ia-3", "lattice_lengths_A": [10.585, 10.585, 10.585], "face": "(110)", "cells_in_the_ending": 1, "outer_planes_before_relaxing": "Y₃O₃, YO₃ at 0.4 Å, YO₃ at 1.9 Å, Y₃O₂ at 2.2 Å", "on_the_relaxed_bare_face": "each element's outermost atom lies at a depth of 0.0 Å for O and 0.1 Å for Y", "hse06_gap_eV": 5.68, "r2scan_rvv10_gap_without_spin_orbit_coupling_eV": 4.61, "spin_orbit_coupling_included": true, "bare_ionisation_energy_eV": 5.92, "bare_electron_affinity_eV": 0.24}, "film": {"formula": "Ti5Si3", "space_group": "P6_3/mcm", "lattice_lengths_A": [7.44, 7.44, 5.104], "face": "(10-10)", "cells_in_the_ending": 1, "outer_planes_before_relaxing": "Ti₂, Ti₂ at 0.5 Å, Si₂ at 0.9 Å, Si₂ at 2.3 Å", "on_the_relaxed_bare_face": "each element's outermost atom lies at a depth of 0.0 Å for Ti and 0.3 Å for Si", "note": "The lattice lengths are the unstrained crystal's, and the bare levels the strained film's.", "bare_work_function_eV": 3.74}, "fit": "2 cells of Ti₅Si₃(10-10) on 1 of Y₂O₃(110), with [1-21-3] along [1-1-1], in 79.2 Å² and 164 atoms; the film is strained by +3.7% and +0.6% in the plane and −0.9% along its normal", "values": {"electron_barrier_eV": 0.87, "hole_barrier_eV": 4.8, "work_of_separation_J_per_m2": 2.1, "shortest_distance_across_A": 1.92, "interface_dipole_eV": 2.63}, "standard_errors": {}, "definitions": {"electron_barrier_eV": "The substrate's conduction edge less the Fermi level.", "hole_barrier_eV": "The Fermi level less the substrate's valence edge.", "work_of_separation_J_per_m2": "The energy to part the interface into two relaxed slabs, with the film still strained.", "shortest_distance_across_A": "The shortest distance between an atom of the substrate and one of the film.", "interface_dipole_eV": "How far joining raises the film's levels against the substrate's, from where a common vacuum level puts them."}, "search": ["the learned potential PET-MAD, with D3's dispersion, relaxed 64 placings of 6 pairs of endings, and has a work of separation of 2.31 J/m² for this one", "Y₂O₃ ends, before relaxing and in one cell of its face, in Y₃O₃, YO₃ at 0.4 Å, YO₃ at 1.9 Å, Y₃O₂ at 2.2 Å", "Ti₅Si₃ ends, before relaxing and in one cell of its face, in Ti₂, Ti₂ at 0.5 Å, Si₂ at 0.9 Å, Si₂ at 2.3 Å"], "other_endings": ["in the same DFT with Ti₅Si₃ ending in Ti₂Si₂, Ti₂ at 1.6 Å, Ti₂ at 2.1 Å, Si₂ at 2.5 Å, which ranks 0.09 J/m² behind: electron barrier 1.54 eV, hole barrier 4.14 eV, dipole +2.23 eV and work of separation 2.04 J/m², with a bare work function of 4.01 eV for Ti₅Si₃ and Ti–O nearest across (its joined cell's furthest atom, of O, moved 1.94 Å; less sure, for a rearranged joined cell)", "in the same DFT with Y₂O₃ ending in YO₃, Y₃O₂ at 0.4 Å, O at 0.6 Å, Y₃O₃ at 2.1 Å and Ti₅Si₃ ending in Ti₂Si₂, Ti₂ at 1.6 Å, Ti₂ at 2.1 Å, Si₂ at 2.5 Å, which ranks 0.10 J/m² behind: electron barrier 0.97 eV, hole barrier 4.70 eV, dipole +2.63 eV and work of separation 2.03 J/m², with a bare ionisation energy of 6.09 eV for Y₂O₃, a bare work function of 4.01 eV for Ti₅Si₃ and Si–O nearest across (its joined cell's furthest atom, of O, moved 0.56 Å; less sure, for a field in a slab)"], "bonding": "shortest distance across 1.92 Å (Ti–O, the film's atom first); contacts within 1.17 times their covalent radii and 0.7 Å of both atoms' shortest: Ti–O 10.1 per nm² at 1.92–2.30 Å, Si–Y 5.0 per nm² at 2.86–3.09 Å, Ti–Y 2.5 per nm² at 2.91–2.98 Å", "structure": {"cell_A": [[9.167, 0.0, 0.0], [-3.056, 8.643, 0.0], [0.0, 0.0, 43.2]], "symbols": "O Y O O Y Y O O Y O Y O O O Y Y O O O Y O Y O O Y Y O O Y O Y O O O Y Y O O O Y O Y O O Y Y O O Y O Y O O O Y Y O O O Y O Y O O Y Y O O Y O Y O O O Y Y O O O Y O Y O O Y Y O O Y O Y O O O Y Y O O O Y Ti Ti Si Si Ti Ti Ti Ti Si Si Si Si Ti Ti Ti Ti Ti Ti Si Si Ti Ti Ti Ti Si Si Si Si Ti Ti Ti Ti Ti Ti Si Si Ti Ti Ti Ti Si Si Si Si Ti Ti Ti Ti Ti Ti Si Si Ti Ti Ti Ti Si Si Si Si Ti Ti Ti Ti", "substrate_atoms": 100, "positions_from_the_learned_potential_A": [[0.86, 4.26, 6.62], [4.31, 0.22, 6.81], [3.83, 2.34, 6.68], [6.65, 5.92, 6.84], [1.54, 2.23, 6.99], [4.61, 6.53, 7.01], [2.45, 6.98, 6.88], [-0.66, 1.96, 7.19], [-1.24, 4.17, 7.16], [2.27, 0.02, 7.22], [1.72, 5.35, 8.33], [5.25, 7.83, 8.56], [5.25, 0.82, 8.63], [4.04, 5.23, 8.6], [4.41, 3.0, 8.72], [-1.72, 7.27, 8.64], [6.6, 3.38, 8.86], [2.09, 3.11, 8.9], [-0.47, 5.4, 8.86], [7.48, 1.26, 8.96], [-0.73, 8.54, 10.27], [4.38, 6.63, 10.39], [2.06, 6.44, 10.35], [-0.46, 2.31, 10.54], [-1.51, 4.33, 10.61], [4.58, 0.0, 10.63], [6.59, 6.34, 10.67], [4.05, 2.21, 10.84], [1.74, 2.03, 10.84], [6.85, 0.08, 10.94], [-1.33, 7.42, 12.23], [6.58, 3.24, 12.31], [4.05, 5.59, 12.32], [-0.47, 5.26, 12.39], [1.73, 5.68, 12.48], [7.84, 1.36, 12.48], [2.06, 3.47, 12.56], [0.86, 7.84, 12.63], [0.86, 0.81, 12.64], [4.38, 3.38, 12.72], [3.92, 8.64, 14.03], [7.44, 4.46, 14.1], [-2.33, 6.71, 14.11], [3.78, 1.84, 14.27], [4.58, 6.48, 14.35], [1.53, 2.16, 14.35], [-0.73, 2.48, 14.43], [2.33, 6.25, 14.59], [1.73, 8.5, 14.59], [5.25, 4.33, 14.67], [7.84, 0.94, 15.98], [2.19, 3.52, 16.05], [-0.86, 5.12, 16.06], [0.99, 0.85, 16.14], [-1.73, 7.28, 16.22], [4.38, 2.96, 16.22], [0.47, 7.7, 16.3], [5.12, 7.38, 16.37], [5.64, 1.08, 16.38], [1.33, 5.54, 16.46], [5.38, 4.23, 17.77], [1.33, 2.3, 17.85], [8.17, 2.12, 17.85], [2.58, 6.62, 18.01], [4.58, 0.0, 18.09], [-1.53, 4.32, 18.09], [3.53, 2.02, 18.17], [-2.06, 6.52, 18.33], [4.78, 6.34, 18.33], [0.73, 4.41, 18.41], [4.78, 3.1, 19.7], [0.47, 7.55, 19.83], [0.98, 1.25, 19.82], [5.63, 0.93, 19.91], [7.81, 1.36, 19.9], [1.73, 5.67, 19.92], [5.13, 7.77, 20.1], [6.97, 3.54, 20.2], [3.91, 5.1, 20.15], [-1.74, 7.7, 20.17], [0.81, 4.42, 21.58], [4.35, 0.08, 21.56], [3.72, 2.3, 21.55], [6.87, 6.12, 21.78], [1.49, 2.18, 21.78], [4.62, 6.41, 21.84], [2.43, 6.84, 21.87], [8.44, 2.01, 22.01], [-1.29, 4.2, 22.18], [2.12, 0.01, 22.18], [1.86, 5.43, 23.43], [5.17, 7.81, 23.61], [5.18, 0.63, 23.62], [4.21, 4.94, 23.55], [4.2, 2.7, 23.67], [-1.74, 7.23, 23.63], [6.48, 3.27, 24.27], [1.98, 3.2, 23.77], [-0.4, 5.38, 24.13], [7.34, 1.2, 23.66], [-1.94, 6.28, 36.52], [2.34, 6.5, 36.52], [0.16, 4.8, 36.58], [0.24, 7.98, 36.58], [1.73, 3.69, 35.0], [1.73, 0.44, 35.0], [1.73, 8.55, 34.47], [0.2, 6.39, 34.47], [2.82, 6.15, 34.11], [6.74, 6.62, 34.1], [0.64, 4.46, 32.72], [-0.24, 8.32, 32.72], [4.78, 6.39, 32.35], [3.26, 4.22, 32.35], [1.72, 6.94, 31.83], [-1.32, 5.83, 31.83], [0.98, 4.2, 30.23], [-0.57, 8.57, 30.26], [6.22, 7.0, 30.25], [3.35, 5.75, 30.24], [-1.26, 5.87, 28.7], [1.77, 6.87, 28.62], [1.72, 2.04, 28.13], [-2.84, 8.53, 28.15], [-0.11, 8.31, 27.8], [0.6, 4.45, 27.74], [6.82, 6.58, 26.45], [2.82, 6.2, 26.27], [1.78, 8.62, 25.57], [0.23, 6.38, 26.0], [1.79, 0.48, 25.81], [1.6, 3.35, 25.64], [4.17, 1.96, 36.52], [-0.72, 2.18, 36.52], [6.27, 0.48, 36.58], [6.36, 3.66, 36.58], [4.78, 8.01, 35.0], [4.78, 4.76, 35.0], [-1.33, 4.22, 34.47], [6.31, 2.07, 34.47], [-0.23, 1.83, 34.11], [3.69, 2.3, 34.1], [6.75, 0.13, 32.72], [5.87, 4.0, 32.72], [1.73, 2.06, 32.35], [-2.86, 8.55, 32.35], [7.83, 2.62, 31.83], [4.79, 1.51, 31.83], [4.03, 8.51, 30.23], [5.54, 4.26, 30.24], [3.17, 2.7, 30.24], [0.28, 1.45, 30.25], [4.84, 1.54, 28.71], [7.84, 2.61, 28.65], [4.78, 6.4, 28.12], [3.28, 4.22, 28.06], [5.96, 4.13, 27.76], [6.7, 0.11, 27.72], [3.7, 2.22, 26.45], [-0.35, 1.74, 26.31], [-1.31, 4.24, 25.81], [6.24, 2.19, 26.21], [4.95, 4.93, 25.46], [4.87, 7.86, 25.6]], "relaxed_positions_A": [[0.86, 4.26, 6.62], [4.31, 0.22, 6.81], [3.83, 2.34, 6.68], [6.65, 5.92, 6.84], [1.54, 2.23, 6.99], [4.61, 6.53, 7.01], [2.45, 6.98, 6.88], [-0.66, 1.96, 7.19], [-1.24, 4.17, 7.16], [2.27, 0.02, 7.22], [1.72, 5.35, 8.33], [5.25, 7.83, 8.56], [5.25, 0.82, 8.63], [4.04, 5.23, 8.6], [4.41, 3.0, 8.72], [-1.72, 7.27, 8.64], [6.6, 3.38, 8.86], [2.09, 3.11, 8.9], [-0.47, 5.4, 8.86], [7.48, 1.26, 8.96], [-0.73, 8.54, 10.27], [4.38, 6.63, 10.39], [2.06, 6.44, 10.35], [-0.46, 2.31, 10.54], [-1.51, 4.33, 10.61], [4.58, 0.0, 10.63], [6.59, 6.34, 10.67], [4.05, 2.21, 10.84], [1.74, 2.03, 10.84], [6.85, 0.08, 10.94], [-1.33, 7.42, 12.23], [6.58, 3.24, 12.31], [4.05, 5.59, 12.32], [-0.47, 5.26, 12.39], [1.73, 5.68, 12.48], [7.84, 1.36, 12.48], [2.06, 3.47, 12.56], [0.86, 7.84, 12.63], [0.86, 0.81, 12.64], [4.38, 3.38, 12.72], [3.92, 8.64, 14.03], [7.44, 4.46, 14.1], [-2.33, 6.71, 14.11], [3.78, 1.84, 14.27], [4.58, 6.48, 14.35], [1.53, 2.16, 14.35], [-0.73, 2.48, 14.43], [2.33, 6.25, 14.59], [1.73, 8.5, 14.59], [5.25, 4.33, 14.67], [7.84, 0.94, 15.98], [2.19, 3.52, 16.05], [-0.86, 5.12, 16.06], [0.99, 0.85, 16.14], [-1.73, 7.28, 16.22], [4.38, 2.96, 16.22], [0.47, 7.7, 16.3], [5.12, 7.38, 16.37], [5.64, 1.08, 16.38], [1.33, 5.54, 16.46], [5.38, 4.23, 17.77], [1.33, 2.3, 17.85], [8.17, 2.12, 17.85], [2.58, 6.62, 18.01], [4.58, 0.0, 18.09], [-1.53, 4.32, 18.09], [3.53, 2.02, 18.17], [-2.06, 6.52, 18.33], [4.78, 6.34, 18.33], [0.73, 4.41, 18.41], [4.79, 3.09, 19.73], [0.46, 7.55, 19.8], [0.98, 1.27, 19.79], [5.63, 0.92, 19.88], [7.81, 1.37, 19.92], [1.73, 5.68, 19.95], [5.13, 7.77, 20.07], [6.97, 3.54, 20.16], [3.92, 5.11, 20.12], [-1.74, 7.71, 20.18], [0.8, 4.43, 21.56], [4.34, 0.09, 21.58], [3.73, 2.31, 21.54], [6.89, 6.13, 21.76], [1.48, 2.2, 21.81], [4.62, 6.41, 21.86], [2.42, 6.83, 21.84], [8.42, 2.02, 21.98], [-1.31, 4.21, 22.22], [2.12, 0.03, 22.12], [1.83, 5.45, 23.45], [5.17, 7.8, 23.59], [5.2, 0.64, 23.58], [4.23, 4.97, 23.56], [4.24, 2.71, 23.68], [-1.72, 7.27, 23.63], [6.54, 3.27, 24.23], [2.01, 3.24, 23.74], [-0.42, 5.37, 24.09], [7.37, 1.22, 23.67], [-1.91, 6.28, 36.56], [2.36, 6.5, 36.56], [0.18, 4.8, 36.63], [0.27, 7.98, 36.63], [1.75, 3.68, 35.04], [1.75, 0.44, 35.04], [1.75, 8.54, 34.51], [0.22, 6.39, 34.51], [2.85, 6.15, 34.15], [6.76, 6.62, 34.15], [0.67, 4.45, 32.77], [-0.22, 8.32, 32.77], [4.81, 6.38, 32.39], [3.28, 4.22, 32.39], [1.75, 6.94, 31.87], [-1.3, 5.83, 31.87], [1.01, 4.19, 30.25], [-0.55, 8.6, 30.29], [6.25, 7.0, 30.28], [3.36, 5.74, 30.27], [-1.24, 5.92, 28.7], [1.78, 6.86, 28.66], [1.72, 2.05, 28.16], [-2.83, 8.53, 28.16], [-0.06, 8.35, 27.86], [0.63, 4.48, 27.73], [6.82, 6.58, 26.42], [2.79, 6.17, 26.29], [1.8, 8.6, 25.54], [0.22, 6.43, 26.0], [1.77, 0.42, 25.88], [1.57, 3.28, 25.62], [4.2, 1.96, 36.56], [-0.69, 2.18, 36.56], [6.29, 0.48, 36.63], [6.38, 3.65, 36.63], [4.81, 8.01, 35.04], [4.81, 4.76, 35.04], [-1.3, 4.22, 34.51], [6.33, 2.06, 34.51], [-0.21, 1.83, 34.15], [3.71, 2.3, 34.15], [6.78, 0.13, 32.77], [5.89, 3.99, 32.77], [1.75, 2.06, 32.39], [-2.83, 8.54, 32.39], [7.86, 2.61, 31.87], [4.81, 1.51, 31.87], [4.05, 8.5, 30.26], [5.57, 4.26, 30.27], [3.21, 2.71, 30.26], [0.29, 1.45, 30.27], [4.87, 1.57, 28.72], [7.87, 2.61, 28.65], [4.78, 6.41, 28.14], [3.33, 4.21, 28.07], [6.02, 4.17, 27.77], [6.74, 0.14, 27.74], [3.69, 2.19, 26.44], [-0.4, 1.7, 26.28], [-1.29, 4.25, 25.78], [6.21, 2.2, 26.24], [4.94, 4.97, 25.48], [4.86, 7.82, 25.58]], "largest_force_eV_per_A": 0.051}, "run_times": ["structure search with the learned potential PET-MAD and D3 (164 atoms): 601 s on 16 vCPUs (AMD EPYC).", "r²SCAN+rVV10 potentials and edges of a bulk crystal in our DFT code (40 atoms): 9 s on 16 vCPUs (AMD EPYC).", "HSE06 band edges of a bulk crystal in our DFT code (40 atoms): 12 s on 60 vCPUs (AMD EPYC).", "r²SCAN+rVV10 relaxation of a slab in our DFT code, 6 runs (64 to 164 atoms): 47 to 1,190 s each on 16 vCPUs (AMD EPYC, Intel Xeon).", "r²SCAN+rVV10 single point of a slab in our DFT code, 7 runs (64 to 164 atoms): 30 to 419 s each on 16 vCPUs (AMD EPYC, Intel Xeon).", "r²SCAN+rVV10 relaxation of a slab in our DFT code (164 atoms): 841 s on 16 vCPUs (AMD EPYC)."]}